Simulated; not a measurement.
{"material": "Cmce Ba₂PdF₆(100) on Fm-3m GeTe(100)", "family": "junctions of semiconductors and insulators", "design": {"substrate": "GeTe Fm-3m", "film": "Ba2PdF6", "fit": 1}, "method": "One abrupt interface between two stoichiometric slabs in vacuum, at 0 K, with the film strained to the substrate. Indices are on the axes of each space group's standard setting. Each crystal was relaxed beforehand in r²SCAN+rVV10 in VASP. The learned potential PET-MAD ranked its faces and endings, and with D3 chose the arrangement, and but for magnetic metals and some other magnets set the film's thinning and inner displacements and each slab's far face, which DFT holds as they are. r²SCAN+rVV10 in our DFT code (PAW, 480 eV, dipole correction) relaxed up to 6 Å on each side of the interface, and the same atoms of each slab alone, for up to three pairs of endings. The values are those of the pair with the highest work of separation less the cost of its two cuts, which is the potential's less what the bare slabs gain in DFT. Band edges are those of the unstrained bulk crystals in HSE06, plus any spin–orbit shift from r²SCAN in VASP, lined up by the atoms' potentials in each slab's middle, and followed to the interface along any field there.", "check_against_measurements": {"summary": "The valence offsets were compared with published measurements on 103 pairs, whatever face was measured, and the conduction offsets on 40, many of them derived from measured gaps. They were 0.91 and 0.93 eV off (root mean square). Half of the valence offsets were within 0.38 eV, but 19 missed by over 1 eV, and the worst by 3.9 eV. Sorted afterwards, those with a face that is said to be made neutral by a partly filled plane, or with a warning of a field, did no better than predicting no change, and those with a gap of over 6 eV were about 1.2 eV off. The work and the dipole are unchecked. About a fifth of the library was added after this comparison: most of its magnets, ordered alloys and semimetals, every crystal of over 24 atoms, and those with Pr, Nd or a noble gas.", "properties": {"valence offset": {"bar": "missed, with a mean error in a change of 0.92 eV, against a bar of 0.35 and 1.76 for predicting no change", "least_change_taken_as_resolved": "0.95 eV"}, "conduction offset": {"bar": "missed, with a mean error in a change of 0.70 eV, against a bar of 0.35 and 1.42 for predicting no change", "least_change_taken_as_resolved": "0.95 eV"}}}, "known_limit": "Our DFT code often warns that a k-mesh, which is shifted off Γ, lacks the crystal's symmetry. For 107 bulk crystals with that warning, the HSE06 gaps were within 0.1 eV of VASP's. Its effect on the slabs is untested.", "warnings": ["Spin–orbit coupling may close or invert GeTe's gap, which these edges don't allow for, so they may be out by a few tenths of an eV.", "Nothing tests how far the two crystals would react in time, or whether this interface could be grown. Other faces, endings or oxygen contents can give very different values."], "caution": "Some of these results are doubtful; see the notes after them.", "substrate": {"formula": "GeTe", "space_group": "Fm-3m", "lattice_lengths_A": [5.945, 5.945, 5.945], "face": "(100)", "cells_in_the_ending": 1, "outer_planes_before_relaxing": "GeTe, GeTe at 3.0 Å", "on_the_relaxed_bare_face": "each element's outermost atom lies at a depth of 0.0 Å for Te and 0.2 Å for Ge", "hse06_gap_eV": 0.28, "r2scan_rvv10_gap_without_spin_orbit_coupling_eV": 0.12, "spin_orbit_coupling_included": true, "bare_ionisation_energy_eV": 4.32, "bare_electron_affinity_eV": 4.04}, "film": {"formula": "Ba2PdF6", "space_group": "Cmce", "lattice_lengths_A": [17.05, 6.141, 6.14], "face": "(100)", "cells_in_the_ending": 1, "outer_planes_before_relaxing": "F₂, Ba₂ at 1.5 Å, F₄ at 2.9 Å (the cut goes through a plane of F₄, and leaves it partly filled, with F₂)", "on_the_relaxed_bare_face": "each element's outermost atom lies at a depth of 0.0 Å for F, 1.1 Å for Ba and 3.9 Å for Pd", "note": "The lattice lengths are the unstrained crystal's, and the bare levels the strained film's.", "hse06_gap_eV": 4.02, "r2scan_rvv10_gap_without_spin_orbit_coupling_eV": 2.19, "spin_orbit_coupling_included": true, "bare_ionisation_energy_eV": 7.3, "bare_electron_affinity_eV": 3.28}, "fit": "1 cell of Ba₂PdF₆(100) on 2 of GeTe(100), with [010] along [001], in 35.3 Å² and 86 atoms; the film is strained by −3.2% and −3.2% in the plane and +3.6% along its normal", "values": {"valence_offset_eV": -3.03, "conduction_offset_eV": 0.72, "work_of_separation_J_per_m2": 0.58, "shortest_distance_across_A": 2.11, "interface_dipole_eV": -0.04, "alignment": "straddling (type I), with the lower conduction edge in GeTe and the higher valence edge in GeTe"}, "standard_errors": {}, "definitions": {"valence_offset_eV": "The film's valence edge less the substrate's.", "conduction_offset_eV": "The film's conduction edge less the substrate's.", "work_of_separation_J_per_m2": "The energy to part the interface into two relaxed slabs, with the film still strained.", "shortest_distance_across_A": "The shortest distance between an atom of the substrate and one of the film.", "interface_dipole_eV": "How far joining raises the film's levels against the substrate's, from where a common vacuum level puts them."}, "search": ["the learned potential PET-MAD, with D3's dispersion, relaxed 32 placings, and has a work of separation of 0.71 J/m² for this one", "GeTe ends, before relaxing and in one cell of its face, in GeTe, GeTe at 3.0 Å", "Ba₂PdF₆ ends, before relaxing and in one cell of its face, in F₂, Ba₂ at 1.5 Å, F₄ at 2.9 Å (the cut goes through a plane of F₄, and leaves it partly filled, with F₂)"], "other_endings": [], "bonding": "shortest distance across 2.11 Å (F–Ge, the film's atom first); contacts within 1.17 times their covalent radii and 0.7 Å of both atoms' shortest: Ba–Te 5.7 per nm² at 3.66 Å", "structure": {"cell_A": [[4.204, 4.204, 0.0], [-4.204, 4.204, 0.0], [0.0, 0.0, 64.0]], "symbols": "Ge Te Ge Te Ge Te Ge Te Ge Te Ge Te Ge Te Ge Te Ge Te Ge Te Ge Te Ge Te Ge Te Ge Te Ge Te Ge Te F F Ba Ba F F F F Pd Pd F F F F Ba Ba F F F F Ba Ba F F F F Pd Pd F F F F Ba Ba F F F F Ba Ba F F F F Pd Pd F F F F Ba Ba F F", "substrate_atoms": 32, "positions_from_the_learned_potential_A": [[2.1, 2.27, 7.75], [0.0, 8.29, 7.58], [-0.0, 0.09, 10.42], [-2.1, 6.2, 10.54], [2.1, 2.1, 13.56], [0.0, 0.0, 13.56], [0.0, 0.0, 16.53], [2.1, 2.1, 16.53], [2.1, 2.1, 19.5], [0.0, 0.0, 19.5], [0.0, 0.0, 22.48], [2.1, 2.1, 22.48], [1.95, 2.1, 25.5], [-4.13, 4.2, 25.44], [4.02, 4.19, 28.48], [-2.04, 6.31, 28.47], [-2.1, 2.27, 7.75], [0.0, 4.08, 7.58], [-0.0, 4.3, 10.42], [2.1, 6.2, 10.54], [2.1, 6.31, 13.56], [0.0, 4.2, 13.56], [-0.0, 4.2, 16.53], [2.1, 6.31, 16.53], [2.1, 6.31, 19.5], [-0.0, 4.2, 19.5], [-0.0, 4.2, 22.48], [2.1, 6.31, 22.48], [1.95, 6.31, 25.5], [0.07, 4.2, 25.42], [-0.18, 4.2, 28.45], [-2.04, 2.09, 28.47], [1.01, 4.19, 56.41], [-3.33, 4.19, 56.42], [0.9, 6.29, 55.13], [0.9, 2.08, 55.13], [0.18, 4.19, 53.66], [-1.2, 1.38, 53.71], [-2.58, 4.19, 53.66], [-1.2, 7.0, 53.71], [-1.2, 4.19, 52.26], [3.01, 4.19, 52.29], [-2.56, 4.19, 50.85], [-1.19, 7.03, 50.85], [0.17, 4.19, 50.86], [-1.2, 1.35, 50.86], [0.9, 6.29, 49.44], [0.9, 2.09, 49.45], [-1.19, 2.1, 47.86], [-3.32, 4.17, 47.86], [-1.21, 6.28, 47.86], [0.91, 4.2, 47.86], [-1.2, 4.19, 46.28], [3.01, 4.19, 46.28], [-1.94, 2.09, 44.88], [0.9, 3.45, 44.88], [-0.47, 6.29, 44.87], [-3.3, 4.93, 44.87], [0.9, 6.29, 43.45], [0.9, 2.09, 43.45], [-0.46, 6.29, 42.02], [-3.29, 4.93, 42.02], [-1.93, 2.09, 42.02], [0.9, 3.45, 42.02], [-1.2, 4.19, 40.61], [3.0, 4.19, 40.61], [0.92, 4.2, 39.03], [-1.21, 6.28, 39.03], [-3.32, 4.18, 39.03], [-1.19, 2.1, 39.03], [0.9, 6.29, 37.45], [0.9, 2.09, 37.44], [0.04, 4.19, 36.09], [-1.21, 1.37, 35.96], [-2.7, 4.19, 35.91], [-1.21, 7.04, 35.97], [-1.24, 4.19, 34.6], [2.96, 4.2, 34.56], [-2.51, 4.19, 33.04], [-1.3, 7.01, 33.11], [0.25, 4.2, 33.28], [-1.3, 1.38, 33.11], [0.79, 6.28, 31.87], [0.79, 2.11, 31.87], [4.07, 4.2, 30.57], [-0.12, 4.2, 30.51]], "relaxed_positions_A": [[2.1, 2.27, 7.75], [0.0, 8.29, 7.58], [-0.0, 0.09, 10.42], [-2.1, 6.2, 10.54], [2.1, 2.1, 13.56], [0.0, 0.0, 13.56], [0.0, 0.0, 16.53], [2.1, 2.1, 16.53], [2.1, 2.1, 19.5], [0.0, 0.0, 19.5], [0.0, 0.0, 22.48], [2.1, 2.1, 22.48], [1.93, 2.11, 25.5], [-4.17, 4.2, 25.43], [4.03, 4.2, 28.46], [-2.05, 6.3, 28.48], [-2.1, 2.27, 7.75], [0.0, 4.08, 7.58], [-0.0, 4.3, 10.42], [2.1, 6.2, 10.54], [2.1, 6.31, 13.56], [0.0, 4.2, 13.56], [0.0, 4.2, 16.53], [2.1, 6.31, 16.53], [2.1, 6.31, 19.5], [0.0, 4.2, 19.5], [0.0, 4.2, 22.48], [2.1, 6.31, 22.48], [1.93, 6.31, 25.5], [0.03, 4.2, 25.41], [-0.18, 4.2, 28.44], [-2.05, 2.09, 28.48], [1.01, 4.19, 56.4], [-3.33, 4.19, 56.41], [0.91, 6.3, 55.12], [0.9, 2.09, 55.12], [0.18, 4.19, 53.66], [-1.2, 1.38, 53.7], [-2.58, 4.19, 53.65], [-1.2, 7.01, 53.7], [-1.2, 4.19, 52.25], [3.01, 4.19, 52.28], [-2.56, 4.2, 50.84], [-1.19, 7.04, 50.84], [0.17, 4.2, 50.85], [-1.2, 1.36, 50.85], [0.91, 6.3, 49.43], [0.9, 2.09, 49.44], [-1.18, 2.11, 47.85], [-3.32, 4.18, 47.85], [-1.21, 6.28, 47.85], [0.92, 4.21, 47.85], [-1.2, 4.19, 46.27], [3.01, 4.19, 46.27], [-1.94, 2.09, 44.87], [0.9, 3.46, 44.87], [-0.46, 6.29, 44.86], [-3.3, 4.93, 44.86], [0.9, 6.3, 43.44], [0.9, 2.09, 43.44], [-0.46, 6.3, 42.01], [-3.29, 4.94, 42.01], [-1.93, 2.1, 42.01], [0.9, 3.46, 42.01], [-1.2, 4.19, 40.6], [3.01, 4.2, 40.6], [0.92, 4.21, 39.02], [-1.21, 6.28, 39.02], [-3.31, 4.18, 39.02], [-1.19, 2.11, 39.02], [0.9, 6.3, 37.44], [0.9, 2.09, 37.43], [-0.02, 4.19, 36.16], [-1.21, 1.38, 36.01], [-2.76, 4.2, 35.9], [-1.21, 7.01, 36.01], [-1.26, 4.2, 34.61], [2.94, 4.2, 34.58], [-2.49, 4.2, 33.02], [-1.33, 6.99, 33.12], [0.27, 4.2, 33.34], [-1.33, 1.4, 33.11], [0.75, 6.28, 31.85], [0.75, 2.11, 31.85], [4.07, 4.2, 30.6], [-0.14, 4.2, 30.55]], "largest_force_eV_per_A": 0.057}, "notes_on_the_results": {"warnings": ["Ba₂PdF₆'s bare levels, and so the dipole, are those of its partly filled plane, and may be far from a real surface's. So may the line-up, where the crystals hardly bond."]}, "run_times": ["structure search with the learned potential PET-MAD and D3 (86 atoms): 174 s on 16 vCPUs (AMD EPYC).", "r²SCAN+rVV10 potentials and edges of a bulk crystal in our DFT code, 2 runs (2 to 18 atoms): 3 to 8 s each on 16 vCPUs (AMD EPYC).", "HSE06 band edges of a bulk crystal in our DFT code, 2 runs (2 to 18 atoms): 5 to 13 s each on 16 vCPUs (AMD EPYC).", "r²SCAN+rVV10 relaxation of a slab in our DFT code, 3 runs (32 to 86 atoms): 56 to 502 s each on 16 vCPUs (AMD EPYC).", "r²SCAN+rVV10 single point of a slab in our DFT code, 3 runs (32 to 86 atoms): 21 to 141 s each on 16 vCPUs (AMD EPYC)."]}